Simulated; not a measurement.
{"material": "Pn-3m SiC₂N₄(111) on R-3m Sr₃V₂O₈(0001)", "family": "junctions of semiconductors and insulators", "design": {"substrate": "Sr3V2O8", "film": "SiC2N4", "fit": 1}, "method": "One abrupt interface between two stoichiometric slabs in vacuum, at 0 K, with the film strained to the substrate. Indices are on the axes of each space group's standard setting. Each crystal was relaxed beforehand in r²SCAN+rVV10 in VASP. The learned potential PET-MAD ranked its faces and endings, and with D3 chose the arrangement, and but for magnetic metals and some other magnets set the film's thinning and inner displacements and each slab's far face, which DFT holds as they are. r²SCAN+rVV10 in our DFT code (PAW, 480 eV, dipole correction) relaxed up to 6 Å on each side of the interface, and the same atoms of each slab alone, for up to three pairs of endings. The values are those of the pair with the highest work of separation less the cost of its two cuts, which is the potential's less what the bare slabs gain in DFT. Band edges are those of the unstrained bulk crystals in HSE06, plus any spin–orbit shift from r²SCAN in VASP, lined up by the atoms' potentials in each slab's middle, and followed to the interface along any field there.", "check_against_measurements": {"summary": "The valence offsets were compared with published measurements on 103 pairs, whatever face was measured, and the conduction offsets on 40, many of them derived from measured gaps. They were 0.91 and 0.93 eV off (root mean square). Half of the valence offsets were within 0.38 eV, but 19 missed by over 1 eV, and the worst by 3.9 eV. Sorted afterwards, those with a face that is said to be made neutral by a partly filled plane, or with a warning of a field, did no better than predicting no change, and those with a gap of over 6 eV were about 1.2 eV off. The work and the dipole are unchecked. About a fifth of the library was added after this comparison: most of its magnets, ordered alloys and semimetals, every crystal of over 24 atoms, and those with Pr, Nd or a noble gas.", "properties": {"valence offset": {"bar": "missed, with a mean error in a change of 0.92 eV, against a bar of 0.35 and 1.76 for predicting no change", "least_change_taken_as_resolved": "0.95 eV"}, "conduction offset": {"bar": "missed, with a mean error in a change of 0.70 eV, against a bar of 0.35 and 1.42 for predicting no change", "least_change_taken_as_resolved": "0.95 eV"}}}, "known_limit": "Our DFT code often warns that a k-mesh, which is shifted off Γ, lacks the crystal's symmetry. For 107 bulk crystals with that warning, the HSE06 gaps were within 0.1 eV of VASP's. Its effect on the slabs is untested.", "warnings": ["Nothing tests how far the two crystals would react in time, or whether this interface could be grown. Other faces, endings or oxygen contents can give very different values."], "caution": "Some of these results are doubtful; see the notes after them.", "substrate": {"formula": "Sr3V2O8", "space_group": "R-3m", "lattice_lengths_A": [5.579, 5.579, 20.135], "face": "(0001)", "cells_in_the_ending": 1, "outer_planes_before_relaxing": "Sr, O₃ at 0.6 Å, V at 1.2 Å, SrO at 2.5 Å", "on_the_relaxed_bare_face": "each element's outermost atom lies at a depth of 0.0 Å for Sr, 0.2 Å for O and 1.0 Å for V", "hse06_gap_eV": 5.23, "r2scan_rvv10_gap_without_spin_orbit_coupling_eV": 4.06, "spin_orbit_coupling_included": true, "bare_ionisation_energy_eV": 5.38, "bare_electron_affinity_eV": 0.14}, "film": {"formula": "SiC2N4", "space_group": "Pn-3m", "lattice_lengths_A": [6.639, 6.639, 6.639], "face": "(111)", "cells_in_the_ending": 1, "outer_planes_before_relaxing": "SiN, N₃ at 0.8 Å, C₄ at 1.2 Å, N₃ at 1.6 Å", "on_the_relaxed_bare_face": "each element's outermost atom lies at a depth of 0.0 Å for N, 0.1 Å for C and 0.4 Å for Si", "note": "The lattice lengths are the unstrained crystal's, and the bare levels the strained film's.", "hse06_gap_eV": 5.56, "r2scan_rvv10_gap_without_spin_orbit_coupling_eV": 4.79, "spin_orbit_coupling_included": false, "bare_ionisation_energy_eV": 6.9, "bare_electron_affinity_eV": 1.34}, "fit": "1 cell of SiC₂N₄(111) on 3 of Sr₃V₂O₈(0001), with [1-10] along [10-10], in 80.9 Å² and 187 atoms; the film is strained by +2.9% and +2.9% in the plane and −4.6% along its normal", "values": {"valence_offset_eV": 1.67, "conduction_offset_eV": 2.0, "work_of_separation_J_per_m2": 1.3, "shortest_distance_across_A": 1.79, "interface_dipole_eV": 3.2, "alignment": "staggered (type II), with the lower conduction edge in Sr₃V₂O₈ and the higher valence edge in SiC₂N₄"}, "standard_errors": {}, "definitions": {"valence_offset_eV": "The film's valence edge less the substrate's.", "conduction_offset_eV": "The film's conduction edge less the substrate's.", "work_of_separation_J_per_m2": "The energy to part the interface into two relaxed slabs, with the film still strained.", "shortest_distance_across_A": "The shortest distance between an atom of the substrate and one of the film.", "interface_dipole_eV": "How far joining raises the film's levels against the substrate's, from where a common vacuum level puts them."}, "search": ["the learned potential PET-MAD, with D3's dispersion, relaxed 32 placings, and has a work of separation of 1.30 J/m² for this one", "Sr₃V₂O₈ ends, before relaxing and in one cell of its face, in Sr, O₃ at 0.6 Å, V at 1.2 Å, SrO at 2.5 Å", "SiC₂N₄ ends, before relaxing and in one cell of its face, in SiN, N₃ at 0.8 Å, C₄ at 1.2 Å, N₃ at 1.6 Å"], "other_endings": [], "bonding": "shortest distance across 1.79 Å (Si–O, the film's atom first); contacts within 1.17 times their covalent radii and 0.7 Å of both atoms' shortest: Si–O 3.7 per nm² at 1.79–1.82 Å, N–Sr 9.9 per nm² at 2.63–3.09 Å, C–Sr 3.7 per nm² at 2.72–2.78 Å", "structure": {"cell_A": [[0.0, 9.663, 0.0], [-8.368, -4.831, 0.0], [0.0, 0.0, 50.4]], "symbols": "Sr O O O V O Sr O V O O O Sr Sr O O O V O Sr O V O O O Sr Sr O O O V O Sr O V O O O Sr Sr O O O V O Sr O V O O O Sr Sr O O O V O Sr O V O O O Sr Sr O O O V O Sr O V O O O Sr Sr O O O V O Sr O V O O O Sr Sr O O O V O Sr O V O O O Sr Sr O O O V O Sr O V O O O Sr N Si N N N C C C C N N N Si N N Si N N N C C C C N N N Si N N Si N N N C C C C N N N Si N N Si N N N C C C C N N N Si N N Si N N N C C C C N N N Si N", "substrate_atoms": 117, "positions_from_the_learned_potential_A": [[-5.68, 0.01, 7.1], [-6.92, 2.18, 7.53], [-4.07, 2.73, 7.73], [-5.95, 4.95, 7.35], [-2.84, 1.61, 8.12], [-2.6, 4.67, 9.38], [-5.74, 3.41, 9.52], [-2.69, 1.29, 9.79], [-2.8, 4.83, 11.06], [-4.18, 3.99, 11.59], [-7.0, 4.08, 11.73], [-5.65, 1.63, 11.56], [-2.79, 1.61, 12.2], [-5.58, 3.22, 13.62], [-4.18, 0.81, 14.22], [-1.4, 0.81, 14.22], [-2.79, 3.22, 14.22], [-2.79, 4.83, 14.81], [-5.58, 3.22, 16.03], [-2.79, 1.61, 16.27], [-2.79, 4.83, 16.5], [-5.58, 3.22, 17.73], [-1.4, 2.42, 18.32], [-4.18, 2.42, 18.32], [-2.79, 0.0, 18.32], [-2.79, 4.83, 18.91], [-2.79, 1.61, 20.33], [-4.26, 3.98, 20.85], [-7.07, 3.92, 21.04], [-5.62, 1.57, 20.96], [-5.61, 3.17, 21.54], [-2.67, 1.94, 22.81], [-5.37, 0.01, 23.11], [-5.46, 3.1, 23.22], [-2.66, 1.91, 24.51], [-4.05, 1.14, 25.01], [-1.35, 0.96, 25.02], [-2.3, 3.53, 25.18], [-6.24, 3.06, 25.56], [-0.1, 0.01, 7.1], [-1.34, 2.18, 7.53], [-6.86, -2.1, 7.73], [-0.37, 4.95, 7.35], [-5.63, -3.23, 8.12], [-5.39, -0.16, 9.38], [-0.16, 3.41, 9.52], [-5.48, 6.12, 9.79], [-5.58, 0.0, 11.06], [-6.97, -0.84, 11.59], [-1.42, 4.08, 11.73], [-0.07, 1.63, 11.56], [-5.58, -3.22, 12.2], [-8.37, -1.61, 13.62], [-6.97, -4.03, 14.22], [-4.18, 5.64, 14.22], [-5.58, -1.61, 14.22], [-5.58, -0.0, 14.81], [-0.0, 3.22, 16.03], [-5.58, -3.22, 16.27], [-5.58, -0.0, 16.5], [-0.0, 3.22, 17.73], [-4.18, -2.42, 18.32], [-6.97, -2.42, 18.32], [-5.58, 4.83, 18.32], [-5.58, -0.0, 18.91], [-5.58, -3.22, 20.33], [-6.97, -0.76, 20.99], [-1.43, 3.89, 20.89], [-8.23, -3.2, 20.82], [-8.34, -1.62, 21.5], [-5.23, 6.12, 22.75], [-0.07, 0.27, 22.9], [-8.26, -1.91, 23.18], [-5.39, 6.21, 24.43], [-6.88, 5.54, 24.91], [-4.17, 5.15, 25.17], [-5.44, -1.85, 24.93], [-7.98, -1.93, 25.58], [-2.89, 4.84, 7.1], [-4.13, 7.01, 7.53], [-1.28, 7.56, 7.73], [-3.16, 0.12, 7.35], [-0.05, 6.44, 8.12], [-8.18, 4.67, 9.38], [-2.95, -1.42, 9.52], [-8.27, 1.29, 9.79], [-0.01, 0.0, 11.06], [-1.39, 8.82, 11.59], [-4.21, -0.75, 11.73], [-2.86, 6.47, 11.56], [-0.0, 6.44, 12.2], [-2.79, -1.61, 13.62], [-1.39, 5.64, 14.22], [-6.97, 0.81, 14.22], [-0.0, 8.05, 14.22], [-0.0, -0.0, 14.81], [-2.79, -1.61, 16.03], [0.0, 6.44, 16.27], [-0.0, -0.0, 16.5], [-2.79, -1.61, 17.73], [-6.97, 2.42, 18.32], [-1.39, 7.25, 18.32], [-8.37, 0.0, 18.32], [-0.0, -0.0, 18.91], [-8.37, 1.61, 20.33], [-1.45, -0.73, 20.96], [-4.2, -0.78, 20.93], [-2.83, 6.48, 20.95], [-2.82, -1.57, 21.55], [-0.59, 5.8, 22.64], [-2.92, 4.73, 22.8], [-2.91, -1.41, 23.24], [-0.33, 6.24, 24.23], [-1.82, 5.96, 25.18], [-7.3, 0.65, 24.78], [-0.07, 7.9, 24.27], [-2.29, -1.23, 25.67], [-5.81, 0.39, 43.3], [-3.0, 5.17, 41.64], [-2.49, 3.63, 41.75], [-4.58, 5.51, 41.78], [-1.91, 6.37, 41.77], [-5.8, 0.33, 42.11], [-1.72, 2.68, 41.76], [-5.79, 5.31, 41.77], [-1.48, 7.52, 41.79], [-1.01, 1.72, 41.82], [-6.97, 5.18, 41.82], [-1.0, 8.6, 41.86], [-0.21, 0.33, 41.26], [-5.78, 0.26, 40.86], [-0.22, 0.3, 39.62], [-5.78, 0.3, 39.23], [-5.06, -1.14, 38.6], [-7.38, 0.43, 38.6], [-4.88, 1.64, 38.62], [-0.21, 0.3, 38.42], [-4.37, -2.11, 38.42], [-0.19, 5.13, 38.42], [-4.39, 2.72, 38.42], [-3.65, 6.6, 38.18], [-1.37, 4.97, 38.17], [-3.93, 3.81, 38.17], [-2.98, 5.13, 37.64], [-0.2, 0.3, 37.22], [-2.99, 5.14, 35.96], [-0.19, 0.3, 35.54], [-7.89, 3.66, 35.01], [-1.81, 0.46, 35.02], [-7.63, -3.21, 35.02], [-3.0, 5.13, 34.76], [-7.16, 2.72, 34.77], [-2.98, 0.3, 34.76], [-7.18, -2.11, 34.76], [-6.44, 1.77, 34.52], [-4.16, 0.14, 34.51], [-6.72, -1.02, 34.51], [-5.77, 0.3, 33.99], [-2.99, 5.13, 33.56], [-5.78, 0.31, 32.31], [-2.98, 5.13, 31.88], [-2.31, 3.66, 31.35], [-4.6, 5.29, 31.36], [-2.05, 6.46, 31.36], [-5.78, 0.3, 31.11], [-1.58, 2.72, 31.11], [-5.77, 5.13, 31.1], [-1.6, 7.55, 31.11], [-0.86, 1.77, 30.95], [-6.96, 5.0, 30.91], [-1.11, 8.64, 30.92], [-0.2, 0.32, 30.36], [-5.78, 0.24, 29.91], [-0.27, 0.42, 28.67], [-5.64, 0.12, 28.25], [-4.66, -1.21, 27.83], [-7.23, -0.13, 27.64], [-4.99, 1.61, 27.71], [-0.09, 9.13, 27.87], [-4.09, -2.28, 27.58], [-0.09, 4.79, 27.53], [-4.32, 2.63, 27.57], [-3.39, 6.44, 27.27], [-1.26, 4.67, 27.31], [-3.82, 3.69, 27.31], [-2.81, 4.9, 26.27], [-8.32, 3.45, 27.04]], "relaxed_positions_A": [[-5.68, 0.01, 7.1], [-6.92, 2.18, 7.53], [-4.07, 2.73, 7.73], [-5.95, 4.95, 7.35], [-2.84, 1.61, 8.12], [-2.6, 4.67, 9.38], [-5.74, 3.41, 9.52], [-2.69, 1.29, 9.79], [-2.8, 4.83, 11.06], [-4.18, 3.99, 11.59], [-7.0, 4.08, 11.73], [-5.65, 1.63, 11.56], [-2.79, 1.61, 12.2], [-5.58, 3.22, 13.62], [-4.18, 0.81, 14.22], [-1.4, 0.81, 14.22], [-2.79, 3.22, 14.22], [-2.79, 4.83, 14.81], [-5.58, 3.22, 16.03], [-2.79, 1.61, 16.27], [-2.79, 4.83, 16.5], [-5.58, 3.22, 17.73], [-1.4, 2.42, 18.32], [-4.18, 2.42, 18.32], [-2.79, 0.0, 18.32], [-2.79, 4.83, 18.91], [-2.79, 1.61, 20.33], [-4.27, 3.99, 20.85], [-7.08, 3.89, 21.01], [-5.6, 1.56, 20.95], [-5.61, 3.16, 21.53], [-2.66, 1.95, 22.78], [-5.42, -0.02, 23.09], [-5.49, 3.08, 23.22], [-2.65, 1.89, 24.47], [-4.03, 1.09, 24.96], [-1.33, 0.95, 24.98], [-2.29, 3.52, 25.14], [-6.27, 3.06, 25.58], [-0.1, 0.01, 7.1], [-1.34, 2.18, 7.53], [-6.86, -2.1, 7.73], [-0.37, 4.95, 7.35], [-5.63, -3.23, 8.12], [-5.39, -0.16, 9.38], [-0.16, 3.41, 9.52], [-5.48, 6.12, 9.79], [-5.58, 0.0, 11.06], [-6.97, -0.84, 11.59], [-1.42, 4.08, 11.73], [-0.07, 1.63, 11.56], [-5.58, -3.22, 12.2], [-8.37, -1.61, 13.62], [-6.97, -4.03, 14.22], [-4.18, 5.64, 14.22], [-5.58, -1.61, 14.22], [-5.58, 0.0, 14.81], [0.0, 3.22, 16.03], [-5.58, -3.22, 16.27], [-5.58, 0.0, 16.5], [0.0, 3.22, 17.73], [-4.18, -2.42, 18.32], [-6.97, -2.42, 18.32], [-5.58, 4.83, 18.32], [-5.58, 0.0, 18.91], [-5.58, -3.22, 20.33], [-6.98, -0.75, 20.97], [-1.44, 3.88, 20.88], [-8.21, -3.19, 20.82], [-8.34, -1.62, 21.5], [-5.3, 6.1, 22.75], [-0.02, 0.27, 22.88], [-8.24, -1.89, 23.18], [-5.41, 6.18, 24.44], [-6.89, 5.52, 24.93], [-4.18, 5.11, 25.14], [-5.46, -1.87, 24.91], [-8.01, -1.96, 25.62], [-2.89, 4.84, 7.1], [-4.13, 7.01, 7.53], [-1.28, 7.56, 7.73], [-3.16, 0.12, 7.35], [-0.05, 6.44, 8.12], [-8.18, 4.67, 9.38], [-2.95, -1.42, 9.52], [-8.27, 1.29, 9.79], [-0.01, 0.0, 11.06], [-1.39, 8.82, 11.59], [-4.21, -0.75, 11.73], [-2.86, 6.47, 11.56], [0.0, 6.44, 12.2], [-2.79, -1.61, 13.62], [-1.39, 5.64, 14.22], [-6.97, 0.81, 14.22], [0.0, 8.05, 14.22], [0.0, 0.0, 14.81], [-2.79, -1.61, 16.03], [0.0, 6.44, 16.27], [0.0, 0.0, 16.5], [-2.79, -1.61, 17.73], [-6.97, 2.42, 18.32], [-1.39, 7.25, 18.32], [-8.37, 0.0, 18.32], [0.0, 0.0, 18.91], [-8.37, 1.61, 20.33], [-1.46, -0.7, 20.97], [-4.22, -0.8, 20.92], [-2.82, 6.48, 20.94], [-2.83, -1.57, 21.54], [-0.57, 5.79, 22.62], [-2.91, 4.74, 22.79], [-2.95, -1.44, 23.22], [-0.34, 6.25, 24.22], [-1.86, 5.97, 25.13], [-7.3, 0.68, 24.79], [-0.09, 7.91, 24.26], [-2.32, -1.21, 25.66], [-5.61, 0.43, 43.23], [-2.8, 5.21, 41.58], [-2.3, 3.67, 41.69], [-4.38, 5.55, 41.72], [-1.71, 6.41, 41.71], [-5.6, 0.37, 42.05], [-1.52, 2.72, 41.7], [-5.59, 5.35, 41.71], [-1.28, 7.56, 41.73], [-0.82, 1.76, 41.76], [-6.77, 5.22, 41.76], [-0.8, 8.64, 41.8], [-0.01, 0.37, 41.2], [-5.58, 0.3, 40.8], [-0.03, 0.33, 39.56], [-5.58, 0.34, 39.17], [-4.87, -1.11, 38.54], [-7.18, 0.47, 38.54], [-4.68, 1.67, 38.56], [-0.01, 0.34, 38.36], [-4.17, -2.07, 38.36], [0.01, 5.17, 38.35], [-4.19, 2.76, 38.36], [-3.45, 6.64, 38.12], [-1.17, 5.01, 38.11], [-3.73, 3.85, 38.11], [-2.78, 5.17, 37.58], [-0.0, 0.34, 37.15], [-2.79, 5.18, 35.9], [0.0, 0.34, 35.48], [-7.69, 3.7, 34.95], [-1.61, 0.5, 34.96], [-7.43, -3.17, 34.96], [-2.8, 5.17, 34.7], [-6.96, 2.76, 34.71], [-2.78, 0.34, 34.7], [-6.98, -2.07, 34.7], [-6.24, 1.81, 34.46], [-3.96, 0.17, 34.45], [-6.52, -0.98, 34.45], [-5.57, 0.34, 33.93], [-2.79, 5.17, 33.5], [-5.58, 0.35, 32.25], [-2.78, 5.17, 31.82], [-2.11, 3.7, 31.29], [-4.4, 5.33, 31.3], [-1.85, 6.5, 31.3], [-5.59, 0.34, 31.04], [-1.38, 2.76, 31.05], [-5.57, 5.17, 31.04], [-1.4, 7.59, 31.05], [-0.68, 1.79, 30.87], [-6.76, 5.05, 30.84], [-0.9, 8.67, 30.82], [0.0, 0.35, 30.28], [-5.6, 0.26, 29.85], [-0.01, 0.45, 28.58], [-5.58, 0.11, 28.19], [-4.56, -1.18, 27.72], [-7.19, -0.18, 27.65], [-5.01, 1.62, 27.59], [-0.03, 9.11, 27.83], [-4.05, -2.29, 27.52], [-0.05, 4.77, 27.52], [-4.3, 2.62, 27.49], [-3.4, 6.4, 27.23], [-1.22, 4.68, 27.25], [-3.75, 3.67, 27.26], [-2.79, 4.89, 26.23], [-8.43, 3.37, 27.05]], "largest_force_eV_per_A": 0.114}, "notes_on_the_results": {"warnings": ["In the slab of SiC₂N₄, the elements' potentials have shifted from the bulk's by amounts that differ by 0.26 eV, and their mean places its edges.", "Alone, the slab of SiC₂N₄ has states deep in its gap, as a face that isn't fully reconstructed does. Its bare levels, the dipole and the work may therefore be far from a real surface's, and so may the line-up where the crystals hardly bond.", "The joined cell has rearranged, moving an atom of N in SiC₂N₄ by 2.0 Å, and another search could end elsewhere.", "Alone, the slab of SiC₂N₄ has rearranged, moving an atom of N by 2.6 Å. Its bare levels are that slab's, and the work is measured against it."]}, "run_times": ["structure search with the learned potential PET-MAD and D3 (187 atoms): 1,021 s on 16 vCPUs (AMD EPYC).", "r²SCAN+rVV10 potentials and edges of a bulk crystal in our DFT code, 2 runs (13 to 14 atoms): 5 to 11 s each on 16 vCPUs (AMD EPYC).", "HSE06 band edges of a bulk crystal in our DFT code, 2 runs (13 to 14 atoms): 7 to 22 s each on 16 vCPUs (AMD EPYC).", "r²SCAN+rVV10 relaxation of a slab in our DFT code, 3 runs (70 to 187 atoms): 57 to 1,426 s each on 16 vCPUs (AMD EPYC).", "r²SCAN+rVV10 single point of a slab in our DFT code, 3 runs (70 to 187 atoms): 47 to 319 s each on 16 vCPUs (AMD EPYC)."]}